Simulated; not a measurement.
{"series": "Diffusion of the host's own atoms along grain boundaries of Ir (fcc)", "what_changes": "the boundary", "about": "These values are gathered from the members' own records, and the series may have further members that aren't given here. A pair of members is compared in the methods that have both. The methods disagree on it if two put it in opposite orders, each by more than any stated margin, and it's otherwise too close to tell if one is within that margin. Signs are counted likewise. A percentage is null where the mean size is within the margin. Agreement between methods doesn't show that they're right.", "quantities": [{"quantity": "activation energy in the easiest direction, in eV", "methods_and_checks": ["r²SCAN forms and saddles in the DFT code, from a learned potential's search, with the other methods as single points on those structures, scaled to their own lattices. They're at 0 K, with one defect in a small periodic cell. Each activation energy counts from the lowest state in its own cell, so a boundary that binds the mover can have a higher one than the crystal and still carry more. H, B, C, N and O were made to travel only as interstitials. This sort missed its lab check, of activation energies in metals. Differences between guests in one metal were off by 0.41 eV, or 148% of their measured size. Differences between metals' self-diffusion were off by 0.50 eV, or 54% of their measured size. Most guests' measurements are of the triple product, which includes segregation, and were compared with the route's top over the guest in the perfect crystal. The median of three of our higher-energy boundaries stood for a polycrystal. Each was taken in its easiest direction, though a real polycrystal needs the harder ones too."], "members": [{"member": "Σ3 (111)[1-10] symmetric tilt boundary", "r²SCAN": 3.6, "PBEsol": 3.96, "RPBE": 3.39}, {"member": "Σ11 (113)[1-10] symmetric tilt boundary", "r²SCAN": 2.58, "PBEsol": 2.83, "RPBE": 2.4}, {"member": "Σ3 (112)[1-10] symmetric tilt boundary", "r²SCAN": 2.66, "PBEsol": 2.92, "RPBE": 2.46}, {"member": "Σ9 (221)[1-10] symmetric tilt boundary", "r²SCAN": 2.78, "PBEsol": 3.02, "RPBE": 2.57}, {"member": "Σ5 (001) twist boundary", "r²SCAN": 2.27, "PBEsol": 2.4, "RPBE": 2.07}, {"member": "Σ7 (321)[-111] symmetric tilt boundary", "r²SCAN": 2.1, "PBEsol": 2.22, "RPBE": 1.93}, {"member": "Σ9 (114)[1-10] symmetric tilt boundary", "r²SCAN": 2.23, "PBEsol": 2.45, "RPBE": 2.08}, {"member": "Σ5 (210)[001] symmetric tilt boundary", "r²SCAN": 2.66, "PBEsol": 2.82, "RPBE": 2.44}, {"member": "Σ5 (310)[001] symmetric tilt boundary", "r²SCAN": 2.09, "PBEsol": 2.11, "RPBE": 1.88}], "agreement": {"margin": 0.05, "all methods": {"on_each_member's_sign": {"agree": 9, "disagree": 0}, "on_each_pair's_order": {"agree": 32, "disagree": 0, "too_close_to_tell": 4}}, "PBEsol against r²SCAN": {"on_each_member's_sign": {"agree": 9, "disagree": 0}, "on_each_pair's_order": {"agree": 32, "disagree": 0, "too_close_to_tell": 4}, "mean_difference": 0.196, "mean_absolute_difference_as_percent_of_the_mean_size": 7.7, "mean_absolute_difference_in_changes_between_members_as_percent_of_their_mean_size": 22.5}, "RPBE against r²SCAN": {"on_each_member's_sign": {"agree": 9, "disagree": 0}, "on_each_pair's_order": {"agree": 32, "disagree": 0, "too_close_to_tell": 4}, "mean_difference": -0.194, "mean_absolute_difference_as_percent_of_the_mean_size": 7.6, "mean_absolute_difference_in_changes_between_members_as_percent_of_their_mean_size": 5.0}}}, {"quantity": "activation energy in the easiest direction less the perfect crystal's, in eV", "methods_and_checks": ["r²SCAN forms and saddles in the DFT code, from a learned potential's search, with the other methods as single points on those structures, scaled to their own lattices. They're at 0 K, with one defect in a small periodic cell. Each activation energy counts from the lowest state in its own cell, so a boundary that binds the mover can have a higher one than the crystal and still carry more. H, B, C, N and O were made to travel only as interstitials. This sort missed its lab check, of activation energies in metals. Differences between guests in one metal were off by 0.41 eV, or 148% of their measured size. Differences between metals' self-diffusion were off by 0.50 eV, or 54% of their measured size. Most guests' measurements are of the triple product, which includes segregation, and were compared with the route's top over the guest in the perfect crystal. The median of three of our higher-energy boundaries stood for a polycrystal. Each was taken in its easiest direction, though a real polycrystal needs the harder ones too."], "members": [{"member": "Σ3 (111)[1-10] symmetric tilt boundary", "r²SCAN": -0.72, "PBEsol": -0.74, "RPBE": -0.68}, {"member": "Σ11 (113)[1-10] symmetric tilt boundary", "r²SCAN": -1.75, "PBEsol": -1.88, "RPBE": -1.66}, {"member": "Σ3 (112)[1-10] symmetric tilt boundary", "r²SCAN": -1.66, "PBEsol": -1.79, "RPBE": -1.61}, {"member": "Σ9 (221)[1-10] symmetric tilt boundary", "r²SCAN": -1.55, "PBEsol": -1.69, "RPBE": -1.5}, {"member": "Σ5 (001) twist boundary", "r²SCAN": -2.06, "PBEsol": -2.31, "RPBE": -2.0}, {"member": "Σ7 (321)[-111] symmetric tilt boundary", "r²SCAN": -2.22, "PBEsol": -2.48, "RPBE": -2.14}, {"member": "Σ9 (114)[1-10] symmetric tilt boundary", "r²SCAN": -2.1, "PBEsol": -2.25, "RPBE": -1.99}, {"member": "Σ5 (210)[001] symmetric tilt boundary", "r²SCAN": -1.67, "PBEsol": -1.89, "RPBE": -1.63}, {"member": "Σ5 (310)[001] symmetric tilt boundary", "r²SCAN": -2.24, "PBEsol": -2.59, "RPBE": -2.19}], "agreement": {"margin": 0.05, "all methods": {"on_each_member's_sign": {"agree": 9, "disagree": 0}, "on_each_pair's_order": {"agree": 31, "disagree": 0, "too_close_to_tell": 5}}, "PBEsol against r²SCAN": {"on_each_member's_sign": {"agree": 9, "disagree": 0}, "on_each_pair's_order": {"agree": 32, "disagree": 0, "too_close_to_tell": 4}, "mean_difference": -0.183, "mean_absolute_difference_as_percent_of_the_mean_size": 10.3, "mean_absolute_difference_in_changes_between_members_as_percent_of_their_mean_size": 21.7}, "RPBE against r²SCAN": {"on_each_member's_sign": {"agree": 9, "disagree": 0}, "on_each_pair's_order": {"agree": 31, "disagree": 0, "too_close_to_tell": 5}, "mean_difference": 0.0633, "mean_absolute_difference_as_percent_of_the_mean_size": 3.6, "mean_absolute_difference_in_changes_between_members_as_percent_of_their_mean_size": 5.3}}}]}